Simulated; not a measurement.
{"material": "P4/nmm Ba₂OTe(001) on Pnma Ca₂GeO₄(100)", "family": "junctions of semiconductors and insulators", "design": {"substrate": "Ca2GeO4", "film": "Ba2OTe", "fit": 1}, "method": "One abrupt interface between two stoichiometric slabs in vacuum, at 0 K, with the film strained to the substrate. Indices are on the axes of each space group's standard setting. Each crystal was relaxed beforehand in r²SCAN+rVV10 in VASP. The learned potential PET-MAD ranked its faces and endings, and with D3 chose the arrangement, and but for magnetic metals and some other magnets set the film's thinning and inner displacements and each slab's far face, which DFT holds as they are. r²SCAN+rVV10 in our DFT code (PAW, 480 eV, dipole correction) relaxed up to 6 Å on each side of the interface, and the same atoms of each slab alone, for up to three pairs of endings. The values are those of the pair with the highest work of separation less the cost of its two cuts, which is the potential's less what the bare slabs gain in DFT. Band edges are those of the unstrained bulk crystals in HSE06, plus any spin–orbit shift from r²SCAN in VASP, lined up by the atoms' potentials in each slab's middle, and followed to the interface along any field there.", "check_against_measurements": {"summary": "The valence offsets were compared with published measurements on 103 pairs, whatever face was measured, and the conduction offsets on 40, many of them derived from measured gaps. They were 0.91 and 0.93 eV off (root mean square). Half of the valence offsets were within 0.38 eV, but 19 missed by over 1 eV, and the worst by 3.9 eV. Sorted afterwards, those with a face that is said to be made neutral by a partly filled plane, or with a warning of a field, did no better than predicting no change, and those with a gap of over 6 eV were about 1.2 eV off. The work and the dipole are unchecked. About a fifth of the library was added after this comparison: most of its magnets, ordered alloys and semimetals, every crystal of over 24 atoms, and those with Pr, Nd or a noble gas.", "properties": {"valence offset": {"bar": "missed, with a mean error in a change of 0.92 eV, against a bar of 0.35 and 1.76 for predicting no change", "least_change_taken_as_resolved": "0.95 eV"}, "conduction offset": {"bar": "missed, with a mean error in a change of 0.70 eV, against a bar of 0.35 and 1.42 for predicting no change", "least_change_taken_as_resolved": "0.95 eV"}}}, "warnings": ["Only those faces of Ca₂GeO₄ that have small cells were tried, so it may have one of lower energy.", "Nothing tests how far the two crystals would react in time, or whether this interface could be grown. Other faces, endings or oxygen contents can give very different values."], "substrate": {"formula": "Ca2GeO4", "space_group": "Pnma", "lattice_lengths_A": [11.354, 6.769, 5.237], "face": "(100)", "cells_in_the_ending": 1, "outer_planes_before_relaxing": "Ca, O₂ at 0.6 Å, GeO at 1.4 Å, O at 2.0 Å", "on_the_relaxed_bare_face": "each element's outermost atom lies at a depth of 0.0 Å for Ca, 0.4 Å for O and 1.1 Å for Ge", "hse06_gap_eV": 5.45, "r2scan_rvv10_gap_without_spin_orbit_coupling_eV": 4.23, "spin_orbit_coupling_included": true, "bare_ionisation_energy_eV": 5.59, "bare_electron_affinity_eV": 0.13}, "film": {"formula": "Ba2OTe", "space_group": "P4/nmm", "lattice_lengths_A": [5.042, 5.042, 9.982], "face": "(001)", "cells_in_the_ending": 1, "outer_planes_before_relaxing": "Ba, Te at 0.4 Å, O at 2.4 Å", "on_the_relaxed_bare_face": "each element's outermost atom lies at a depth of 0.0 Å for Ba, 0.3 Å for Te and 2.4 Å for O", "note": "The lattice lengths are the unstrained crystal's, and the bare levels the strained film's.", "hse06_gap_eV": 2.42, "r2scan_rvv10_gap_without_spin_orbit_coupling_eV": 2.1, "spin_orbit_coupling_included": true, "bare_ionisation_energy_eV": 4.47, "bare_electron_affinity_eV": 2.05}, "fit": "4 cells of Ba₂OTe(001) on 3 of Ca₂GeO₄(100), with [100] along [001], in 106.4 Å² and 232 atoms; the film is strained by +3.9% and +0.7% in the plane and −0.6% along its normal", "values": {"valence_offset_eV": 2.49, "conduction_offset_eV": -0.55, "work_of_separation_J_per_m2": 0.71, "shortest_distance_across_A": 2.76, "interface_dipole_eV": 1.37, "alignment": "straddling (type I), with the lower conduction edge in Ba₂OTe and the higher valence edge in Ba₂OTe"}, "standard_errors": {}, "definitions": {"valence_offset_eV": "The film's valence edge less the substrate's.", "conduction_offset_eV": "The film's conduction edge less the substrate's.", "work_of_separation_J_per_m2": "The energy to part the interface into two relaxed slabs, with the film still strained.", "shortest_distance_across_A": "The shortest distance between an atom of the substrate and one of the film.", "interface_dipole_eV": "How far joining raises the film's levels against the substrate's, from where a common vacuum level puts them."}, "search": ["the learned potential PET-MAD, with D3's dispersion, relaxed 32 placings, and has a work of separation of 0.73 J/m² for this one", "Ca₂GeO₄ ends, before relaxing and in one cell of its face, in Ca, O₂ at 0.6 Å, GeO at 1.4 Å, O at 2.0 Å", "Ba₂OTe ends, before relaxing and in one cell of its face, in Ba, Te at 0.4 Å, O at 2.4 Å"], "other_endings": [], "bonding": "shortest distance across 2.76 Å (Ba–O, the film's atom first); contacts within 1.17 times their covalent radii and 0.7 Å of both atoms' shortest: Ba–O 5.6 per nm² at 2.76–3.25 Å, Te–Ca 2.8 per nm² at 2.98–3.12 Å, Ba–Ca 1.9 per nm² at 3.42–3.43 Å", "structure": {"cell_A": [[5.237, 0.0, 0.0], [0.0, 20.308, 0.0], [0.0, 0.0, 53.76]], "symbols": "Ca O O Ge O O Ca Ca O O Ge O O Ca Ca O O Ge O O Ca Ca O O Ge O O Ca Ca O O Ge O O Ca Ca O O Ge O O Ca Ca O O Ge O O Ca Ca O O Ge O O Ca Ca O O Ge O O Ca Ca O O Ge O O Ca Ca O O Ge O O Ca Ca O O Ge O O Ca Ca O O Ge O O Ca Ca O O Ge O O Ca Ca O O Ge O O Ca Ca O O Ge O O Ca Ca O O Ge O O Ca Ca O O Ge O O Ca Ca O O Ge O O Ca Ca O O Ge O O Ca Ca O O Ge O O Ca Ca O O Ge O O Ca Ca O O Ge O O Ca Ca O O Ge O O Ca Ba Te O Ba Ba O Te Ba Ba Te O Ba Ba O Te Ba Ba Te O Ba Ba O Te Ba Ba Te O Ba Ba O Te Ba Ba Te O Ba Ba O Te Ba Ba Te O Ba Ba O Te Ba Ba Te O Ba Ba O Te Ba Ba Te O Ba Ba O Te Ba", "substrate_atoms": 168, "positions_from_the_learned_potential_A": [[2.79, 1.69, 6.81], [3.72, 3.6, 7.2], [3.72, 6.56, 7.2], [3.05, 5.08, 7.9], [1.34, 5.08, 8.1], [1.48, 1.69, 8.51], [0.05, 20.26, 9.01], [0.05, 3.43, 9.01], [3.82, 5.07, 9.53], [4.01, 1.69, 10.02], [2.27, 1.69, 10.14], [1.5, 3.08, 10.89], [1.5, 0.3, 10.89], [2.6, 5.08, 11.47], [5.2, 1.69, 12.15], [4.11, 3.68, 12.79], [4.11, 6.48, 12.79], [4.88, 5.08, 13.56], [1.39, 5.08, 13.6], [1.11, 1.69, 14.13], [2.62, 0.0, 14.66], [2.62, 3.38, 14.66], [4.13, 5.08, 15.18], [3.85, 1.69, 15.71], [0.36, 1.69, 15.75], [1.13, 3.09, 16.52], [1.13, 0.29, 16.52], [0.04, 5.08, 17.16], [2.66, 1.69, 17.83], [3.75, 3.68, 18.47], [3.75, 6.48, 18.47], [2.98, 5.08, 19.24], [1.23, 5.08, 19.28], [1.51, 1.69, 19.81], [0.0, 0.0, 20.33], [0.0, 3.38, 20.33], [3.73, 5.08, 20.86], [4.0, 1.69, 21.39], [2.26, 1.69, 21.43], [1.49, 3.09, 22.2], [1.49, 0.29, 22.2], [2.58, 5.08, 22.84], [5.21, 1.7, 23.48], [4.13, 3.69, 24.1], [4.1, 6.49, 24.14], [4.88, 5.09, 24.86], [1.37, 5.08, 25.0], [1.18, 1.65, 25.45], [2.68, 0.03, 25.97], [2.66, 3.33, 25.95], [4.07, 5.05, 26.48], [3.95, 1.68, 26.95], [0.43, 1.67, 27.07], [1.2, 3.09, 27.8], [1.15, 0.26, 27.87], [0.09, 4.93, 28.19], [2.79, 8.46, 6.81], [3.72, 10.37, 7.2], [3.72, 13.32, 7.2], [3.05, 11.85, 7.9], [1.34, 11.85, 8.1], [1.48, 8.46, 8.51], [0.05, 6.72, 9.01], [0.05, 10.2, 9.01], [3.82, 11.84, 9.53], [4.01, 8.46, 10.02], [2.27, 8.46, 10.14], [1.5, 9.85, 10.89], [1.5, 7.07, 10.89], [2.6, 11.85, 11.47], [5.2, 8.46, 12.15], [4.11, 10.45, 12.79], [4.11, 13.25, 12.79], [4.88, 11.85, 13.56], [1.39, 11.85, 13.6], [1.11, 8.46, 14.13], [2.62, 6.77, 14.66], [2.62, 10.15, 14.66], [4.13, 11.85, 15.18], [3.85, 8.46, 15.71], [0.36, 8.46, 15.75], [1.13, 9.86, 16.52], [1.13, 7.06, 16.52], [0.04, 11.85, 17.16], [2.66, 8.46, 17.83], [3.75, 10.45, 18.47], [3.75, 13.25, 18.47], [2.98, 11.85, 19.24], [1.23, 11.85, 19.28], [1.51, 8.46, 19.81], [0.0, 6.77, 20.33], [0.0, 10.15, 20.33], [3.73, 11.85, 20.86], [4.0, 8.46, 21.39], [2.26, 8.46, 21.43], [1.49, 9.86, 22.2], [1.49, 7.06, 22.2], [2.58, 11.85, 22.84], [0.0, 8.46, 23.55], [4.1, 10.43, 24.14], [4.13, 13.23, 24.1], [4.88, 11.83, 24.86], [1.37, 11.84, 25.0], [1.14, 8.46, 25.62], [2.64, 6.82, 26.06], [2.64, 10.11, 26.06], [4.07, 11.87, 26.48], [3.92, 8.46, 27.04], [0.4, 8.46, 27.27], [1.08, 9.97, 27.96], [1.08, 6.95, 27.95], [0.09, 11.99, 28.19], [2.79, 15.23, 6.81], [3.72, 17.14, 7.2], [3.72, 20.09, 7.2], [3.05, 18.61, 7.9], [1.34, 18.61, 8.1], [1.48, 15.23, 8.51], [0.05, 13.49, 9.01], [0.05, 16.96, 9.01], [3.82, 18.61, 9.53], [4.01, 15.23, 10.02], [2.27, 15.23, 10.14], [1.5, 16.62, 10.89], [1.5, 13.84, 10.89], [2.6, 18.61, 11.47], [5.2, 15.23, 12.15], [4.11, 17.22, 12.79], [4.11, 20.02, 12.79], [4.88, 18.62, 13.56], [1.39, 18.62, 13.6], [1.11, 15.23, 14.13], [2.62, 13.54, 14.66], [2.62, 16.92, 14.66], [4.13, 18.62, 15.18], [3.85, 15.23, 15.71], [0.36, 15.23, 15.75], [1.13, 16.63, 16.52], [1.13, 13.83, 16.52], [0.04, 18.62, 17.16], [2.66, 15.23, 17.83], [3.75, 17.22, 18.47], [3.75, 20.02, 18.47], [2.98, 18.62, 19.24], [1.23, 18.62, 19.28], [1.51, 15.23, 19.81], [0.0, 13.54, 20.33], [0.0, 16.92, 20.33], [3.73, 18.62, 20.86], [4.0, 15.23, 21.39], [2.26, 15.23, 21.43], [1.49, 16.63, 22.2], [1.49, 13.83, 22.2], [2.58, 18.62, 22.84], [5.21, 15.23, 23.48], [4.13, 17.22, 24.1], [4.13, 20.01, 24.1], [4.9, 18.61, 24.84], [1.39, 18.61, 24.99], [1.18, 15.28, 25.45], [2.66, 13.59, 25.95], [2.68, 16.89, 25.97], [4.12, 18.61, 26.46], [3.95, 15.25, 26.95], [0.43, 15.25, 27.07], [1.15, 16.66, 27.87], [1.2, 13.83, 27.79], [0.17, 18.61, 28.18], [4.61, 18.59, 46.95], [1.99, 0.82, 46.63], [4.61, 18.6, 44.58], [4.59, 0.82, 43.66], [1.97, 18.59, 43.75], [1.98, 0.82, 42.85], [4.6, 18.59, 40.76], [1.98, 0.82, 40.42], [4.6, 18.59, 37.09], [1.98, 0.82, 36.75], [4.6, 18.59, 34.66], [4.61, 0.84, 33.71], [1.97, 18.59, 33.7], [1.94, 0.94, 32.81], [4.39, 18.6, 30.97], [2.05, 1.23, 30.3], [4.61, 13.52, 46.95], [1.99, 16.05, 46.63], [4.61, 13.52, 44.58], [4.59, 16.05, 43.66], [1.97, 13.51, 43.75], [1.98, 16.05, 42.85], [4.6, 13.51, 40.76], [1.98, 16.05, 40.42], [4.6, 13.51, 37.09], [1.98, 16.05, 36.75], [4.6, 13.51, 34.66], [4.61, 16.04, 33.7], [1.99, 13.48, 33.83], [1.94, 15.96, 32.81], [4.58, 13.23, 30.94], [2.05, 15.67, 30.29], [4.61, 8.44, 46.95], [1.99, 10.98, 46.63], [4.61, 8.44, 44.58], [4.59, 10.97, 43.66], [1.97, 8.44, 43.75], [1.98, 10.97, 42.85], [4.6, 8.44, 40.76], [1.98, 10.97, 40.42], [4.6, 8.44, 37.09], [1.98, 10.97, 36.75], [4.6, 8.44, 34.66], [4.64, 10.96, 33.82], [2.0, 8.44, 33.98], [2.0, 10.91, 33.01], [4.68, 8.44, 31.09], [2.12, 10.63, 30.64], [4.61, 3.36, 46.95], [1.99, 5.9, 46.63], [4.61, 3.36, 44.58], [4.59, 5.9, 43.66], [1.97, 3.36, 43.75], [1.98, 5.9, 42.85], [4.6, 3.36, 40.76], [1.98, 5.9, 40.42], [4.6, 3.36, 37.09], [1.98, 5.9, 36.75], [4.6, 3.36, 34.66], [4.63, 5.92, 33.82], [1.99, 3.4, 33.84], [2.01, 5.98, 33.01], [4.59, 3.67, 30.94], [2.11, 6.25, 30.64]], "relaxed_positions_A": [[2.79, 1.69, 6.81], [3.72, 3.6, 7.2], [3.72, 6.56, 7.2], [3.05, 5.08, 7.9], [1.34, 5.08, 8.1], [1.48, 1.69, 8.51], [0.05, 20.26, 9.01], [0.05, 3.43, 9.01], [3.82, 5.07, 9.53], [4.01, 1.69, 10.02], [2.27, 1.69, 10.14], [1.5, 3.08, 10.89], [1.5, 0.3, 10.89], [2.6, 5.08, 11.47], [5.2, 1.69, 12.15], [4.11, 3.68, 12.79], [4.11, 6.48, 12.79], [4.88, 5.08, 13.56], [1.39, 5.08, 13.6], [1.11, 1.69, 14.13], [2.62, 0.0, 14.66], [2.62, 3.38, 14.66], [4.13, 5.08, 15.18], [3.85, 1.69, 15.71], [0.36, 1.69, 15.75], [1.13, 3.09, 16.52], [1.13, 0.29, 16.52], [0.04, 5.08, 17.16], [2.66, 1.69, 17.83], [3.75, 3.68, 18.47], [3.75, 6.48, 18.47], [2.98, 5.08, 19.24], [1.23, 5.08, 19.28], [1.51, 1.69, 19.81], [0.0, 0.0, 20.33], [0.0, 3.38, 20.33], [3.73, 5.08, 20.86], [4.0, 1.69, 21.39], [2.26, 1.69, 21.43], [1.49, 3.09, 22.2], [1.49, 0.29, 22.2], [2.58, 5.08, 22.84], [5.21, 1.69, 23.49], [4.13, 3.69, 24.09], [4.11, 6.49, 24.12], [4.88, 5.09, 24.85], [1.38, 5.08, 24.98], [1.19, 1.65, 25.43], [2.69, 0.03, 25.99], [2.66, 3.33, 25.94], [4.07, 5.06, 26.46], [3.95, 1.69, 26.92], [0.44, 1.69, 27.05], [1.19, 3.12, 27.77], [1.15, 0.28, 27.86], [0.08, 4.95, 28.19], [2.79, 8.46, 6.81], [3.72, 10.37, 7.2], [3.72, 13.32, 7.2], [3.05, 11.85, 7.9], [1.34, 11.85, 8.1], [1.48, 8.46, 8.51], [0.05, 6.72, 9.01], [0.05, 10.2, 9.01], [3.82, 11.84, 9.53], [4.01, 8.46, 10.02], [2.27, 8.46, 10.14], [1.5, 9.85, 10.89], [1.5, 7.07, 10.89], [2.6, 11.85, 11.47], [5.2, 8.46, 12.15], [4.11, 10.45, 12.79], [4.11, 13.25, 12.79], [4.88, 11.85, 13.56], [1.39, 11.85, 13.6], [1.11, 8.46, 14.13], [2.62, 6.77, 14.66], [2.62, 10.15, 14.66], [4.13, 11.85, 15.18], [3.85, 8.46, 15.71], [0.36, 8.46, 15.75], [1.13, 9.86, 16.52], [1.13, 7.06, 16.52], [0.04, 11.85, 17.16], [2.66, 8.46, 17.83], [3.75, 10.45, 18.47], [3.75, 13.25, 18.47], [2.98, 11.85, 19.24], [1.23, 11.85, 19.28], [1.51, 8.46, 19.81], [0.0, 6.77, 20.33], [0.0, 10.15, 20.33], [3.73, 11.85, 20.86], [4.0, 8.46, 21.39], [2.26, 8.46, 21.43], [1.49, 9.86, 22.2], [1.49, 7.06, 22.2], [2.58, 11.85, 22.84], [-0.0, 8.46, 23.56], [4.11, 10.43, 24.12], [4.13, 13.23, 24.09], [4.88, 11.83, 24.85], [1.38, 11.84, 24.98], [1.16, 8.46, 25.59], [2.65, 6.81, 26.05], [2.65, 10.11, 26.05], [4.07, 11.87, 26.47], [3.94, 8.46, 26.99], [0.42, 8.46, 27.24], [1.1, 9.97, 27.93], [1.1, 6.95, 27.92], [0.09, 11.97, 28.19], [2.79, 15.23, 6.81], [3.72, 17.14, 7.2], [3.72, 20.09, 7.2], [3.05, 18.61, 7.9], [1.34, 18.61, 8.1], [1.48, 15.23, 8.51], [0.05, 13.49, 9.01], [0.05, 16.96, 9.01], [3.82, 18.61, 9.53], [4.01, 15.23, 10.02], [2.27, 15.23, 10.14], [1.5, 16.62, 10.89], [1.5, 13.84, 10.89], [2.6, 18.61, 11.47], [5.2, 15.23, 12.15], [4.11, 17.22, 12.79], [4.11, 20.02, 12.79], [4.88, 18.62, 13.56], [1.39, 18.62, 13.6], [1.11, 15.23, 14.13], [2.62, 13.54, 14.66], [2.62, 16.92, 14.66], [4.13, 18.62, 15.18], [3.85, 15.23, 15.71], [0.36, 15.23, 15.75], [1.13, 16.63, 16.52], [1.13, 13.83, 16.52], [0.04, 18.62, 17.16], [2.66, 15.23, 17.83], [3.75, 17.22, 18.47], [3.75, 20.02, 18.47], [2.98, 18.62, 19.24], [1.23, 18.62, 19.28], [1.51, 15.23, 19.81], [0.0, 13.54, 20.33], [0.0, 16.92, 20.33], [3.73, 18.62, 20.86], [4.0, 15.23, 21.39], [2.26, 15.23, 21.43], [1.49, 16.63, 22.2], [1.49, 13.83, 22.2], [2.58, 18.62, 22.84], [5.21, 15.23, 23.49], [4.13, 17.22, 24.1], [4.13, 20.01, 24.1], [4.91, 18.61, 24.85], [1.41, 18.61, 24.99], [1.19, 15.27, 25.43], [2.66, 13.59, 25.94], [2.69, 16.89, 25.99], [4.14, 18.61, 26.48], [3.95, 15.23, 26.92], [0.44, 15.23, 27.05], [1.15, 16.64, 27.86], [1.19, 13.81, 27.77], [0.21, 18.61, 28.21], [4.6, 18.6, 46.96], [1.98, 0.83, 46.65], [4.6, 18.6, 44.59], [4.58, 0.83, 43.68], [1.96, 18.6, 43.76], [1.97, 0.83, 42.87], [4.59, 18.6, 40.77], [1.97, 0.83, 40.44], [4.59, 18.6, 37.1], [1.97, 0.83, 36.77], [4.59, 18.6, 34.68], [4.58, 0.84, 33.7], [1.95, 18.6, 33.71], [1.9, 0.94, 32.81], [4.21, 18.6, 30.92], [2.03, 1.24, 30.29], [4.6, 13.52, 46.96], [1.98, 16.06, 46.65], [4.6, 13.53, 44.59], [4.58, 16.06, 43.68], [1.96, 13.52, 43.76], [1.97, 16.06, 42.87], [4.59, 13.52, 40.77], [1.97, 16.06, 40.44], [4.59, 13.52, 37.1], [1.97, 16.06, 36.77], [4.59, 13.52, 34.68], [4.58, 16.05, 33.7], [1.98, 13.49, 33.85], [1.9, 15.95, 32.81], [4.56, 13.23, 30.94], [2.03, 15.66, 30.29], [4.6, 8.45, 46.96], [1.98, 10.98, 46.65], [4.6, 8.45, 44.59], [4.58, 10.98, 43.68], [1.96, 8.44, 43.76], [1.97, 10.98, 42.87], [4.59, 8.44, 40.77], [1.97, 10.98, 40.44], [4.59, 8.44, 37.1], [1.97, 10.98, 36.77], [4.59, 8.44, 34.68], [4.62, 10.96, 33.82], [1.99, 8.45, 33.99], [2.0, 10.91, 33.0], [4.66, 8.44, 31.07], [2.11, 10.66, 30.63], [4.6, 3.37, 46.96], [1.98, 5.91, 46.65], [4.6, 3.37, 44.59], [4.58, 5.9, 43.68], [1.96, 3.37, 43.76], [1.97, 5.9, 42.87], [4.59, 3.37, 40.77], [1.97, 5.9, 40.44], [4.59, 3.37, 37.1], [1.97, 5.91, 36.77], [4.59, 3.37, 34.68], [4.62, 5.92, 33.82], [1.98, 3.4, 33.85], [2.0, 5.98, 33.01], [4.57, 3.66, 30.94], [2.11, 6.23, 30.64]], "largest_force_eV_per_A": 0.071}, "run_times": ["structure search with the learned potential PET-MAD and D3 (232 atoms): 517 s on 16 vCPUs (AMD EPYC).", "r²SCAN+rVV10 potentials and edges of a bulk crystal in our DFT code, 2 runs (8 to 28 atoms): 6 to 8 s each on 16 vCPUs (AMD EPYC).", "HSE06 band edges of a bulk crystal in our DFT code (28 atoms): 22 s on 60 vCPUs (AMD EPYC).", "HSE06 band edges of a bulk crystal in our DFT code (8 atoms): 8 s on 16 vCPUs (AMD EPYC).", "r²SCAN+rVV10 relaxation of a slab in our DFT code (232 atoms): 696 s on 60 vCPUs (Intel Xeon).", "r²SCAN+rVV10 single point of a slab in our DFT code (232 atoms): 181 s on 60 vCPUs (AMD EPYC).", "r²SCAN+rVV10 relaxation of a slab in our DFT code, 2 runs (64 to 168 atoms): 81 to 277 s each on 16 vCPUs (AMD EPYC).", "r²SCAN+rVV10 single point of a slab in our DFT code, 2 runs (64 to 168 atoms): 82 to 229 s each on 16 vCPUs (Intel Xeon)."]}